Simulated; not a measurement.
{"formula": "CaY2F8", "space_group": "C2/m", "property": "Bader charges", "method": {"name": "r²SCAN, with Bader's analysis of the density", "program": "our DFT code", "known_error": "In our tests on over 100 crystals, our DFT code's and VASP's mean charges of an element differed by 0.01 e in the median, and by about 0.3 e at most, in perchlorates, where our DFT code's match a calculation with all the electrons."}, "notes": ["A Bader charge is not an oxidation state: in a salt it's usually smaller, and in an alloy it also counts how the atoms share the space.", "Our own script averages the atoms' charges, and gives any maximum of the density on a bond between two like atoms of a non-metal or metalloid to those atoms.", "The remaining notes are on the crystal's structure and ground state.", "The gap of a halide in r²SCAN is typically 25 to 35% too narrow, by our tests."], "values": {"mean_charges_e": {"Ca": 1.75, "Y": 2.4, "F": -0.82}, "mean_basin_volumes_Å3": {"Ca": 12.4, "Y": 11.5, "F": 12.9}}, "structure": {"cell": {"a": 6.805, "b": 10.029, "c": 4.189, "beta": 103.78}, "sites": [["Ca", "2a", 0, 0, 0], ["Y", "4h", 0, 0.3195, 0.5], ["F", "4g", 0, 0.2354, 0], ["F", "4i", 0.3676, 0, 0.1954], ["F", "8j", 0.1918, 0.1327, 0.5813]], "relaxed_in": "r²SCAN", "starting_structure": "a guess, made by putting other elements into another crystal's structure, and relaxing or resizing it with learned potentials"}, "ground_state": {"method": "r²SCAN", "program": "our DFT code", "energy_above_hull_meV_per_atom": 64, "magnetic_order": "none"}, "run_times": {"this_property": ["Our DFT code, r²SCAN single point with Bader charges (11 atoms, 288 k-points): 20 s on 4 vCPUs (AMD EPYC)."]}}